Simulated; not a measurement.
{"subject": "Segregation of Mg to the Σ5 (210)[001] symmetric tilt boundary of Al (fcc)", "series": ["Guests at the Σ5 (210)[001] symmetric tilt boundary of Al (fcc), in which the guest changes", "Mg at the grain boundaries of Al (fcc), in which the boundary changes", "Mg at the Σ5 (210)[001] symmetric tilt boundary of fcc metals, in which the host changes"], "method": "Plane-wave PAW r²SCAN, at a cutoff of 300 eV, with no spin–orbit coupling, zero-point energy or entropy. The periodic cell has 160 sites and one guest for every 0.89 nm² of the boundary, 8.9 Å from its images. Its size is fixed, and its second boundary, whose atoms are held, is 14.8 Å away. The learned potential PET-MAD proposed forms at the boundary from 20 starts. r²SCAN relaxed 6 of those forms, mostly the likeliest to be lowest. The perfect crystal, in a cell of 256 sites, was searched likewise. The starts had the guest both on sites and in holes, and an atom that it replaces goes to the perfect crystal. A guest beside a vacancy wasn't tried, and a large one may lie lower there. Relaxations ran to 0.015 eV/Å, looser than the program's default, on 4 k-points with a Gaussian smearing of 0.25 eV. Each energy is a single point on 21 k-points, at a smearing of 0.15 eV, with a search for lower electronic states, extrapolated to no smearing. In those the program solves a few k-points and interpolates to the rest, which isn't its default, and the search's trials take a coarser mesh. The other cells' meshes are about as dense. The other methods are such single points on r²SCAN's lowest structures, scaled to their own volume of Al: PBEsol (300 eV, lengths × 1.0048) and RPBE (300 eV, lengths × 1.0177). Neighbours are an element's atoms up to 1.25 times as far as its nearest. A Bader charge is left out where the program warned that the basins are ill-defined. A segregation energy is a form's energy less that of the guest's lowest form in the perfect crystal, so a negative one means that the boundary binds it. Whether the guest would dissolve or precipitate isn't tested.", "known_errors": "In our tests on 14 cases in metals, twice the area moved the lowest segregation energy by 0.04 eV on average (6% of the mean size, and at most 0.20 eV), and the change in the work of separation by 0.05 eV on average (5% of the mean size, and at most 0.39 eV). Harder searches on other potentials found a form over 0.05 eV lower, in the bulk or at the boundary, in none of 40 random cases, and on the faces in 1 of 40.", "lab_check": "This sort missed its lab check, of segregation energies in metals. Differences between guests' enthalpies in one metal were off by 0.43 eV, or 139% of their measured size. The median of three of our higher-energy boundaries stood for a polycrystal. Ours is the lowest site's energy at 0 K, while a measurement is made hot, and averages over many sites.", "clean_boundary": {"method": "r²SCAN", "crystal": "fcc", "sigma": 5, "disorientation_deg": 36.87, "energy_J_m2": 0.65, "excess_volume_A": 0.49, "work_of_separation_J_m2": 1.67, "roomiest_hole_radius_A": 2.34, "roomiest_hole_radius_in_the_bulk_A": 2.0, "repeat_in_coincidence_cells": 1, "found_by": "A search of 1,592 trials on interatomic potentials, ranked by the learned PET-MAD, varied the grains' slide, the boundary's number of atoms and its repeat, at the crystal's composition. r²SCAN relaxed the lowest candidates, and this is the lowest of those that ended soundly, or the simplest that ties with it."}, "in_the_perfect_crystal": [{"form": "in place of Al", "r²SCAN": {"site_without_the_guest": {"neighbours": "12 Al at a mean 2.82 Å", "Voronoi_volume_A3": 15.9}, "guest_to_neighbours_A": {"Al": [2.86, 2.86, 2.86, 2.86, 2.86, 2.86, 2.86, 2.86, 2.86, 2.86, 2.86, 2.86]}, "guest_Voronoi_volume_A3": 16.5, "largest_move_of_the_host_A": 0.03, "guest_Bader_charge_e": 1.55}}], "at_the_boundary": [{"form": "in place of Al, on the plane (the roomiest site)", "such_places_per_nm2": 5.61, "r²SCAN": {"site_without_the_guest": {"neighbours": "12 Al at a mean 2.97 Å", "Voronoi_volume_A3": 19.2}, "guest_to_neighbours_A": {"Al": [3.0, 3.0, 3.0, 3.0, 3.0, 3.0, 3.0, 3.0, 3.01, 3.01, 3.04, 3.04]}, "guest_Voronoi_volume_A3": 20.0, "largest_move_of_the_host_A": 0.08, "segregation_energy_eV": -0.41}}, {"form": "in place of Al, 2.0 Å from the plane", "such_places_per_nm2": 11.21, "r²SCAN": {"site_without_the_guest": {"neighbours": "11 Al at a mean 2.85 Å", "Voronoi_volume_A3": 17.5}, "guest_off_that_site_A": 0.32, "guest_to_neighbours_A": {"Al": [2.83, 2.83, 2.83, 2.91, 2.94, 2.95, 2.96, 2.96, 3.03, 3.04, 3.14]}, "guest_Voronoi_volume_A3": 19.2, "largest_move_of_the_host_A": 0.22, "segregation_energy_eV": -0.14}}, {"form": "in place of Al, 2.9 Å from the plane", "such_places_per_nm2": 11.21, "r²SCAN": {"site_without_the_guest": {"neighbours": "12 Al at a mean 2.84 Å", "Voronoi_volume_A3": 16.1}, "guest_to_neighbours_A": {"Al": [2.79, 2.79, 2.85, 2.85, 2.85, 2.87, 2.88, 2.89, 2.9, 2.91, 2.92, 3.03]}, "guest_Voronoi_volume_A3": 16.8, "largest_move_of_the_host_A": 0.08, "segregation_energy_eV": -0.05}}, {"form": "on a site of Al, whose atom it has pushed into a hole, on the plane", "such_places_per_nm2": 5.61, "r²SCAN": {"site_without_the_guest": {"neighbours": "12 Al at a mean 2.97 Å", "Voronoi_volume_A3": 19.2}, "guest_to_neighbours_A": {"Al": [2.8, 2.91, 2.93, 2.99, 2.99, 2.99, 2.99, 3.1, 3.11, 3.13, 3.13, 3.14, 3.15]}, "guest_Voronoi_volume_A3": 19.5, "largest_move_of_the_host_but_for_the_pushed_atom_A": 0.35, "segregation_energy_eV": -0.04}}, {"form": "in place of Al, 3.8 Å from the plane (the tightest site)", "such_places_per_nm2": 11.21, "r²SCAN": {"site_without_the_guest": {"neighbours": "12 Al at a mean 2.82 Å", "Voronoi_volume_A3": 15.9}, "guest_to_neighbours_A": {"Al": [2.76, 2.84, 2.84, 2.84, 2.84, 2.85, 2.85, 2.86, 2.88, 2.89, 2.91, 2.91]}, "guest_Voronoi_volume_A3": 16.5, "largest_move_of_the_host_A": 0.07, "segregation_energy_eV": 0.02}}, {"form": "in place of Al, 1.3 Å from the plane", "such_places_per_nm2": 11.21, "r²SCAN": {"site_without_the_guest": {"neighbours": "10 Al at a mean 2.80 Å", "Voronoi_volume_A3": 16.9}, "guest_to_neighbours_A": {"Al": [2.6, 2.8, 2.81, 2.82, 2.83, 2.84, 2.84, 2.95, 3.03, 3.04]}, "guest_Voronoi_volume_A3": 18.2, "largest_move_of_the_host_A": 0.13, "guest_Bader_charge_e": 1.5, "segregation_energy_eV": 0.13}}], "lowest_form": {"segregation_energy_eV": {"r²SCAN": -0.41, "PBEsol": -0.33, "RPBE": -0.34}, "agreement": "The methods agree on the sign. In r²SCAN, PBEsol and RPBE the boundary binds the guest. They span 0.08 eV, or 20% of the largest."}, "cohesion": {"method": "The cell is parted at the weakest cut that was found for the clean boundary (others may be as weak) by 13 Å of vacuum, with a dipole correction, and relaxed. The change in the work of separation is the guest's energy on the faces less that in its lowest form at the boundary (Rice and Wang's measure), so a positive one strengthens it and a negative one embrittles it. This is ideal brittle parting, with no plasticity, and it matters only as far as the guest gathers there. r²SCAN relaxed 4 of the potential's forms on the faces.", "lab_check": "This sort passed its lab check, of the sign of a guest's effect on cohesion in metals. Most of those measurements are loose, and the size of the change is unchecked.", "with_the_guest_in_its_lowest_form_on_or_just_under_either_face": {"form": "added, 1.1 Å beyond the outermost plane of a face", "r²SCAN": {"guest_to_neighbours_A": {"Al": [2.87, 2.87, 2.89, 2.91, 2.91, 2.95]}, "largest_move_of_the_host_A": 0.1, "guest_Bader_charge_e": 1.3, "change_in_work_function_eV": -0.37, "segregation_energy_eV": -0.42}, "change_in_work_of_separation_eV_per_guest": {"r²SCAN": -0.01, "PBEsol": -0.06, "RPBE": 0.02}, "at_this_coverage": {"r²SCAN": {"J_m2": 0.0, "percent_of_the_clean_work": -0.1}}, "agreement": "In PBEsol it lowers the work of separation of the boundary. In r²SCAN and RPBE the value is within 0.05 eV of zero. They span 0.08 eV, or 133% of the largest."}, "with_the_guest_left_where_that_cut_finds_it": {"form": "1.1 Å beyond the outermost plane of a face, with one Al site left empty on the other face", "r²SCAN": {"site_without_the_guest": {"neighbours": "6 Al at a mean 2.76 Å"}, "guest_to_neighbours_A": {"Al": [2.87, 2.87, 2.9, 2.91, 2.91, 2.95]}, "largest_move_of_the_host_A": 0.17, "guest_Bader_charge_e": 1.3, "change_in_work_function_eV": -0.38, "segregation_energy_eV": -0.4}, "change_in_work_of_separation_eV_per_guest": {"r²SCAN": 0.01, "PBEsol": -0.04, "RPBE": 0.02}, "at_this_coverage": {"r²SCAN": {"J_m2": 0.0, "percent_of_the_clean_work": 0.1}}, "agreement": "In r²SCAN, PBEsol and RPBE the value is within 0.05 eV of zero."}}, "structure": {"about": "The lowest form at the boundary, relaxed in r²SCAN, in Å, from the guest outwards. The boundary is normal to z.", "cell": [[9.987, 4.466, 0.0], [0.0, 8.932, 0.0], [0.0, 0.0, 29.565]], "atoms": "Mg 0.00 0.00 0.00; Al 0.00 -2.71 1.28; Al -2.04 1.78 -1.29; Al 2.05 1.78 -1.28; Al 2.04 1.79 1.28; Al 2.02 -0.90 2.03; Al -2.02 -0.90 2.03; Al -2.02 -0.91 -2.03; Al 0.00 -2.72 -1.28; Al 2.02 -0.91 -2.03; Al -2.05 1.79 1.28; Al 0.00 0.86 -2.91; Al 0.00 0.88 2.91; Al -3.97 -0.07 0.00; Al 3.98 -0.07 0.00; Al 0.00 3.55 -1.95; Al 0.00 3.56 1.96; Al 0.00 -1.77 3.86; Al 0.00 -1.79 -3.86; Al 2.02 4.42 0.00; Al -2.01 -4.52 0.00; Al -3.99 -2.71 -1.28; Al -4.00 -2.70 1.27; Al -4.00 0.86 -2.93; Al 4.01 0.86 -2.93; Al 4.00 0.88 2.93; Al -4.01 0.88 2.93; Al -2.00 -3.60 2.92; Al -2.00 -3.61 -2.92; Al -1.99 2.68 -3.86; Al 2.00 2.68 -3.86; Al 1.99 2.69 3.86; Al -2.00 2.69 3.86; Al 1.99 0.00 4.72; Al -2.00 0.00 4.72; Al -1.99 -0.02 -4.73; Al 2.00 -0.01 -4.72; Al 4.01 3.57 -1.98; Al 4.01 3.58 1.98; Al 3.99 -1.78 3.86; Al -4.00 -1.78 3.86; Al -3.99 -1.79 -3.86; Al 4.00 -1.79 -3.86; Al 0.00 1.78 5.61; Al 0.00 1.77 -5.61; Al 2.00 5.32 -2.92; Al 2.00 5.33 2.92; Al 0.01 4.45 -4.71; Al 0.00 4.46 4.71; Al 2.00 -2.68 5.61; Al -2.00 -2.68 5.61; Al -1.99 -2.69 -5.62; Al 2.00 -2.70 -5.62; Al 0.00 -0.89 6.51; Al 0.00 -0.90 -6.51; Al -4.01 -5.35 1.98; Al -4.01 -5.37 -1.98; Al 3.99 1.78 5.61; Al -3.99 1.78 5.61; Al -3.99 1.77 -5.62; Al 3.99 1.77 -5.62; Al 4.00 6.23 -1.28; Al 3.99 6.24 1.27; Al 4.00 4.45 -4.72; Al 3.99 4.46 4.72; Al -3.99 -4.47 4.72; Al -3.99 -4.49 -4.72; Al 3.99 -0.89 6.50; Al -4.00 -0.89 6.50; Al 1.99 3.58 6.50; Al 3.99 -0.90 -6.51; Al -3.99 -0.90 -6.51; Al -2.00 3.57 -6.51; Al 2.00 3.57 -6.51; Al 1.99 0.90 7.40; Al -2.00 0.90 7.40; Al -2.00 0.89 -7.41; Al 2.00 0.89 -7.41; Al 0.00 -3.57 7.40; Al 0.00 -3.57 -7.40; Al -2.00 -5.35 6.50; Al 1.99 -1.78 8.29; Al -2.00 -1.78 8.29; Al 0.00 2.68 8.29; Al -2.00 -1.79 -8.30; Al 2.00 -1.79 -8.30; Al 0.00 2.68 -8.30; Al -4.00 -3.57 7.40; Al -4.00 -3.57 -7.41; Al -0.01 0.02 9.19; Al 0.00 0.02 -9.20; Al 3.99 2.68 8.29; Al 3.99 2.68 -8.30; Al 3.99 5.36 7.40; Al 4.00 5.36 -7.41; Al 3.99 0.02 9.19; Al -4.00 0.02 9.19; Al 3.99 0.01 -9.20; Al -4.00 0.02 -9.20; Al -2.00 -4.45 9.19; Al -2.00 -4.45 -9.20; Al 1.99 4.48 9.19; Al 2.00 4.48 -9.20; Al 0.00 -2.66 10.08; Al 1.99 1.80 10.08; Al -2.00 1.80 10.08; Al 0.00 -2.66 -10.09; Al -2.00 1.80 -10.09; Al 1.99 1.80 -10.10; Al -4.00 -6.25 8.30; Al -4.00 -6.25 -8.30; Al 2.00 -0.90 10.94; Al -2.00 -0.90 10.94; Al 3.99 -2.66 10.08; Al 1.99 -0.89 -10.95; Al -2.00 -0.89 -10.95; Al -4.00 -2.67 10.08; Al 3.99 -2.66 -10.09; Al -4.00 -2.66 -10.09; Al 0.00 3.57 10.94; Al 0.00 3.57 -10.95; Al 0.00 0.92 11.88; Al 0.00 0.93 -11.89; Al 3.99 3.57 10.94; Al 3.99 3.57 -10.95; Al 1.99 -3.54 11.88; Al -2.00 -3.54 11.88; Al 3.99 0.92 11.87; Al -4.00 0.92 11.87; Al -2.00 -3.54 -11.89; Al 2.00 -3.54 -11.89; Al 3.99 0.93 -11.89; Al -3.99 0.93 -11.89; Al -4.00 -5.36 10.94; Al -4.00 -5.36 -10.95; Al 0.00 -1.77 12.81; Al 0.00 -1.77 -12.82; Al 2.00 2.69 12.81; Al -2.00 2.69 12.81; Al 2.00 2.69 -12.82; Al -2.00 2.69 -12.82; Al 3.99 -1.77 12.81; Al -4.00 -1.77 12.81; Al 3.99 -1.77 -12.82; Al -4.00 -1.77 -12.82; Al 2.00 0.02 13.51; Al -2.00 0.02 13.51; Al 2.00 0.02 -13.52; Al -2.00 0.02 -13.52; Al 0.00 -4.44 13.51; Al 0.00 -4.44 -13.52; Al -4.00 -4.44 13.51; Al -4.00 -4.44 -13.52; Al 3.99 4.49 13.51; Al 3.99 4.49 -13.52; Al 0.00 1.84 14.78; Al 2.00 -2.62 14.78; Al -2.00 -2.62 14.78; Al 3.99 1.84 14.78; Al -4.00 1.84 14.78"}, "run_times": ["relaxations with the learned potential PET-MAD, which propose the guest's sites, 3 runs (160 to 256 atoms): 97 to 500 s each on 16 vCPUs (AMD EPYC).", "r²SCAN relaxation, 18 runs (160 to 257 atoms): 29 to 171 s each on 8 vCPUs (AMD EPYC, AMD EPYC 9755, Intel Xeon).", "r²SCAN single point, with a search for lower electronic states, in the DFT code, 2 runs (256 atoms): 177 to 224 s each on 32 vCPUs (AMD EPYC, Intel Xeon).", "PBEsol stresses of the perfect crystal, for its lattice, in the DFT code (1 atoms): 4 s on 16 vCPUs (AMD EPYC).", "PBEsol single point, with a search for lower electronic states, in the DFT code, 2 runs (256 atoms): 13 s each on one H100.", "RPBE stresses of the perfect crystal, for its lattice, in the DFT code (1 atoms): 4 s on 16 vCPUs (AMD EPYC).", "RPBE single point, with a search for lower electronic states, in the DFT code, 2 runs (256 atoms): 14 to 15 s each on one H100.", "r²SCAN single point, with a search for lower electronic states, in the DFT code, 10 runs (160 to 161 atoms): 127 to 334 s each on 16 vCPUs (AMD EPYC, AMD EPYC 9755, Intel Xeon).", "PBEsol single point, with a search for lower electronic states, in the DFT code, 4 runs (160 to 161 atoms): 83 to 253 s each on 16 vCPUs (AMD EPYC, AMD EPYC 9755, Intel Xeon).", "RPBE single point, with a search for lower electronic states, in the DFT code, 4 runs (160 to 161 atoms): 79 to 154 s each on 16 vCPUs (AMD EPYC).", "PBEsol single point, with a search for lower electronic states, in the DFT code (160 atoms): 22 s on one H200.", "RPBE single point, with a search for lower electronic states, in the DFT code (160 atoms): 19 s on one H200."]}